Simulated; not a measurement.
{"material": "C2/m Y₂Si₂O₇(010) on Fm-3m ZrO₂(111)", "family": "junctions of semiconductors and insulators", "design": {"substrate": "ZrO2 Fm-3m", "film": "Y2Si2O7", "fit": 1}, "method": "One abrupt interface between two stoichiometric slabs in vacuum, at 0 K, with the film strained to the substrate. Indices are on the axes of each space group's standard setting. Each crystal was relaxed beforehand in r²SCAN+rVV10 in VASP. The learned potential PET-MAD ranked its faces and endings, and with D3 chose the arrangement, and but for magnetic metals and some other magnets set the film's thinning and inner displacements and each slab's far face, which DFT holds as they are. r²SCAN+rVV10 in our DFT code (PAW, 480 eV, dipole correction) relaxed up to 6 Å on each side of the interface, and the same atoms of each slab alone, for up to three pairs of endings. The values are those of the pair with the highest work of separation less the cost of its two cuts, which is the potential's less what the bare slabs gain in DFT. Band edges are those of the unstrained bulk crystals in HSE06, plus any spin–orbit shift from r²SCAN in VASP, lined up by the atoms' potentials in each slab's middle, and followed to the interface along any field there.", "check_against_measurements": {"summary": "The valence offsets were compared with published measurements on 103 pairs, whatever face was measured, and the conduction offsets on 40, many of them derived from measured gaps. They were 0.91 and 0.93 eV off (root mean square). Half of the valence offsets were within 0.38 eV, but 19 missed by over 1 eV, and the worst by 3.9 eV. Sorted afterwards, those with a face that is said to be made neutral by a partly filled plane, or with a warning of a field, did no better than predicting no change, and those with a gap of over 6 eV were about 1.2 eV off. The work and the dipole are unchecked. About a fifth of the library was added after this comparison: most of its magnets, ordered alloys and semimetals, every crystal of over 24 atoms, and those with Pr, Nd or a noble gas.", "properties": {"valence offset": {"bar": "missed, with a mean error in a change of 0.92 eV, against a bar of 0.35 and 1.76 for predicting no change", "least_change_taken_as_resolved": "0.95 eV"}, "conduction offset": {"bar": "missed, with a mean error in a change of 0.70 eV, against a bar of 0.35 and 1.42 for predicting no change", "least_change_taken_as_resolved": "0.95 eV"}}}, "known_limit": "Our DFT code often warns that a k-mesh, which is shifted off Γ, lacks the crystal's symmetry. For 107 bulk crystals with that warning, the HSE06 gaps were within 0.1 eV of VASP's. Its effect on the slabs is untested.", "warnings": ["Nothing tests how far the two crystals would react in time, or whether this interface could be grown. Other faces, endings or oxygen contents can give very different values."], "substrate": {"formula": "ZrO2", "space_group": "Fm-3m", "lattice_lengths_A": [5.081, 5.081, 5.081], "face": "(111)", "cells_in_the_ending": 1, "outer_planes_before_relaxing": "O, Zr at 0.7 Å, O at 1.5 Å, O at 2.9 Å", "on_the_relaxed_bare_face": "each element's outermost atom lies at a depth of 0.0 Å for O and 0.8 Å for Zr", "hse06_gap_eV": 5.0, "r2scan_rvv10_gap_without_spin_orbit_coupling_eV": 3.89, "spin_orbit_coupling_included": true, "bare_ionisation_energy_eV": 7.88, "bare_electron_affinity_eV": 2.88}, "film": {"formula": "Y2Si2O7", "space_group": "C2/m", "lattice_lengths_A": [6.876, 8.965, 4.718], "face": "(010)", "cells_in_the_ending": 1, "outer_planes_before_relaxing": "Y, O₂ at 0.4 Å, Si₂O₃ at 1.7 Å", "on_the_relaxed_bare_face": "each element's outermost atom lies at a depth of 0.0 Å for Y, 0.1 Å for O and 1.4 Å for Si", "note": "The lattice lengths are the unstrained crystal's, and the bare levels the strained film's.", "hse06_gap_eV": 6.62, "r2scan_rvv10_gap_without_spin_orbit_coupling_eV": 5.37, "spin_orbit_coupling_included": true, "bare_ionisation_energy_eV": 6.52, "bare_electron_affinity_eV": -0.1}, "fit": "2 cells of Y₂Si₂O₇(010) on 6 of ZrO₂(111), with [100] along [10-1], in 67.1 Å² and 236 atoms; the film is strained by +4.8% and +0.7% in the plane and −3.0% along its normal", "values": {"valence_offset_eV": 0.35, "conduction_offset_eV": 1.97, "work_of_separation_J_per_m2": 1.03, "shortest_distance_across_A": 2.11, "interface_dipole_eV": -1.01, "alignment": "staggered (type II), with the lower conduction edge in ZrO₂ and the higher valence edge in Y₂Si₂O₇"}, "standard_errors": {}, "definitions": {"valence_offset_eV": "The film's valence edge less the substrate's.", "conduction_offset_eV": "The film's conduction edge less the substrate's.", "work_of_separation_J_per_m2": "The energy to part the interface into two relaxed slabs, with the film still strained.", "shortest_distance_across_A": "The shortest distance between an atom of the substrate and one of the film.", "interface_dipole_eV": "How far joining raises the film's levels against the substrate's, from where a common vacuum level puts them."}, "search": ["the learned potential PET-MAD, with D3's dispersion, relaxed 32 placings, and has a work of separation of 1.09 J/m² for this one", "ZrO₂ ends, before relaxing and in one cell of its face, in O, Zr at 0.7 Å, O at 1.5 Å, O at 2.9 Å", "Y₂Si₂O₇ ends, before relaxing and in one cell of its face, in Y, O₂ at 0.4 Å, Si₂O₃ at 1.7 Å"], "other_endings": [], "bonding": "shortest distance across 2.11 Å (O–Zr, the film's atom first); contacts within 1.17 times their covalent radii and 0.7 Å of both atoms' shortest: O–Zr 1.5 per nm² at 2.11 Å, Y–O 4.5 per nm² at 2.19–2.43 Å", "structure": {"cell_A": [[-7.185, 0.0, 0.0], [1.796, -9.334, 0.0], [0.0, 0.0, 56.0]], "symbols": "O Zr O O Zr O O Zr O O Zr O O Zr O O Zr O O Zr O O Zr O O Zr O O Zr O O Zr O O Zr O O Zr O O Zr O O Zr O O Zr O O Zr O O Zr O O Zr O O Zr O O Zr O O Zr O O Zr O O Zr O O Zr O O Zr O O Zr O O Zr O O Zr O O Zr O O Zr O O Zr O O Zr O O Zr O O Zr O O Zr O O Zr O O Zr O O Zr O O Zr O O Zr O O Zr O Y O O Si Si O O O O O Y Y O O Si Si O O O O O Y Y O O Si Si O O O O O Y Y O O Si Si O O O O O Y Y O O Si Si O O O O O Y Y O O Si Si O O O O O Y Y O O Si Si O O O O O Y Y O O Si Si O O O O O Y Y O O Si Si O O O O O Y Y O O Si Si O O O O O Y", "substrate_atoms": 126, "positions_from_the_learned_potential_A": [[-3.59, -4.15, 7.15], [-3.59, -6.23, 7.94], [-1.79, -5.19, 8.68], [-3.59, -6.22, 10.09], [-1.8, -5.19, 10.84], [-3.59, -4.15, 11.57], [-1.8, -5.19, 13.04], [-3.59, -4.15, 13.77], [-3.59, -6.22, 14.5], [-3.59, -4.15, 15.97], [-3.59, -6.22, 16.7], [-1.8, -5.19, 17.44], [-3.59, -6.22, 18.9], [-1.8, -5.19, 19.64], [-3.59, -4.15, 20.37], [-1.76, -5.2, 21.94], [-3.58, -4.12, 22.57], [-3.77, -6.25, 23.31], [-3.38, -4.32, 24.86], [-3.76, -6.42, 25.4], [-1.31, -4.9, 26.54], [-5.39, -1.04, 7.15], [-5.39, -3.12, 7.94], [-3.59, -2.08, 8.68], [-5.39, -3.11, 10.09], [-3.6, -2.08, 10.84], [-5.39, -1.04, 11.57], [-3.59, -2.07, 13.04], [-5.39, -1.04, 13.77], [-5.39, -3.11, 14.5], [-5.39, -1.04, 15.97], [-5.39, -3.11, 16.7], [-3.59, -2.07, 17.44], [-5.39, -3.11, 18.9], [-3.59, -2.07, 19.64], [-5.39, -1.04, 20.37], [-3.63, -2.06, 21.78], [-5.41, -1.04, 22.59], [-5.22, -3.11, 23.41], [-5.66, -0.99, 24.79], [-5.33, -3.15, 25.47], [-3.65, -2.01, 25.98], [0.0, -4.15, 7.15], [-0.0, -6.23, 7.94], [-5.39, -5.19, 8.68], [0.0, -6.22, 10.09], [-5.39, -5.19, 10.84], [0.0, -4.15, 11.57], [-5.39, -5.19, 13.04], [0.0, -4.15, 13.77], [-0.0, -6.22, 14.5], [0.0, -4.15, 15.97], [0.0, -6.22, 16.7], [-5.39, -5.19, 17.44], [0.0, -6.22, 18.9], [-5.39, -5.19, 19.64], [0.0, -4.15, 20.37], [-5.4, -5.11, 21.8], [0.07, -4.19, 22.52], [0.15, -6.26, 23.36], [-0.04, -4.05, 24.58], [-0.01, -6.12, 25.43], [-5.41, -5.22, 26.05], [-1.79, -1.04, 7.15], [-1.8, -3.12, 7.94], [0.0, -2.08, 8.68], [-1.8, -3.11, 10.09], [-0.0, -2.08, 10.84], [-1.8, -1.04, 11.57], [-0.0, -2.07, 13.04], [-1.8, -1.04, 13.77], [-1.8, -3.11, 14.5], [-1.8, -1.04, 15.97], [-1.8, -3.11, 16.7], [-0.0, -2.07, 17.44], [-1.8, -3.11, 18.9], [-0.0, -2.07, 19.64], [-1.8, -1.04, 20.37], [0.06, -2.19, 21.88], [-1.76, -1.02, 22.56], [-1.91, -2.98, 23.31], [-1.48, -0.98, 24.97], [-1.78, -3.08, 25.4], [0.17, -2.38, 26.58], [-1.79, -7.26, 7.15], [-3.59, -0.01, 7.94], [0.0, -8.3, 8.68], [-3.59, -0.0, 10.09], [-0.0, -8.3, 10.84], [-1.8, -7.26, 11.57], [-0.0, -8.3, 13.04], [-1.8, -7.26, 13.77], [-1.8, -9.33, 14.5], [-1.8, -7.26, 15.97], [-3.59, -0.0, 16.7], [-0.0, -8.3, 17.44], [-3.59, -0.0, 18.9], [-0.0, -8.3, 19.64], [-1.8, -7.26, 20.37], [-0.13, -8.26, 21.83], [-1.79, -7.25, 22.56], [-3.53, -0.1, 23.46], [-1.83, -7.08, 24.71], [-3.58, -0.01, 25.49], [-0.19, -8.18, 26.45], [-5.39, -7.26, 7.15], [-0.0, -0.01, 7.94], [-3.59, -8.3, 8.68], [-7.18, -0.0, 10.09], [-3.6, -8.3, 10.84], [-5.39, -7.26, 11.57], [-3.59, -8.3, 13.04], [-5.39, -7.26, 13.77], [1.8, -9.33, 14.5], [-5.39, -7.26, 15.97], [-0.0, -0.0, 16.7], [-3.59, -8.3, 17.44], [-0.0, -0.0, 18.9], [-3.59, -8.3, 19.64], [-5.39, -7.26, 20.37], [-3.45, -8.31, 21.87], [-5.4, -7.34, 22.56], [1.77, -9.33, 22.89], [-5.38, -7.56, 24.89], [-7.04, -0.17, 26.14], [-3.4, -8.33, 26.36], [-0.84, -3.54, 48.85], [-6.2, -4.8, 48.81], [-1.77, -6.93, 48.81], [-2.37, -6.24, 47.47], [-5.6, -5.5, 47.47], [-3.99, -5.87, 47.49], [-1.58, -4.79, 47.3], [0.79, -6.95, 47.31], [-2.06, -7.15, 46.13], [-5.91, -4.58, 46.13], [-0.84, -3.53, 45.59], [-4.44, -3.53, 44.79], [-2.36, -4.59, 44.34], [-5.62, -7.15, 44.34], [-5.95, -6.24, 43.03], [-2.02, -5.5, 43.03], [-0.39, -5.87, 43.03], [-5.1, -4.85, 43.03], [-2.87, -6.88, 43.03], [-5.62, -7.14, 41.7], [-2.35, -4.6, 41.7], [-4.44, -3.53, 41.31], [-0.84, -3.53, 40.4], [-5.95, -4.6, 40.01], [-2.03, -7.13, 40.01], [-2.36, -6.24, 38.68], [-5.61, -5.5, 38.68], [-3.99, -5.87, 38.68], [-1.51, -4.85, 38.68], [0.72, -6.88, 38.68], [-2.03, -7.14, 37.36], [-5.95, -4.6, 37.36], [-0.84, -3.53, 36.96], [-4.44, -3.53, 36.06], [-2.35, -4.6, 35.66], [-5.62, -7.13, 35.66], [-5.95, -6.24, 34.34], [-2.02, -5.5, 34.34], [-0.39, -5.87, 34.34], [-5.1, -4.85, 34.33], [-2.87, -6.88, 34.34], [-5.62, -7.19, 33.05], [-2.34, -4.55, 33.04], [-4.45, -3.55, 32.56], [-0.88, -3.41, 31.72], [-6.06, -4.56, 31.39], [-1.93, -7.16, 31.36], [-2.41, -6.17, 30.13], [-5.62, -5.52, 30.14], [-4.01, -5.82, 30.43], [-1.55, -4.78, 30.15], [0.77, -6.95, 30.2], [-2.1, -6.9, 28.73], [-6.02, -4.88, 28.73], [-0.67, -3.7, 28.41], [0.06, -8.2, 48.85], [-7.1, -0.14, 48.81], [-2.67, -2.26, 48.81], [-3.27, -1.57, 47.47], [-6.5, -0.83, 47.47], [-4.89, -1.2, 47.49], [-2.48, -0.12, 47.3], [-0.11, -2.28, 47.31], [-2.96, -2.48, 46.13], [-5.01, -9.25, 46.13], [0.05, -8.2, 45.59], [-3.54, -8.2, 44.79], [-1.46, -9.25, 44.34], [-6.52, -2.48, 44.34], [-6.85, -1.57, 43.03], [-2.92, -0.83, 43.03], [-1.29, -1.2, 43.03], [-6.0, -0.18, 43.03], [-3.77, -2.22, 43.03], [-6.52, -2.47, 41.7], [-1.45, -9.26, 41.7], [-3.54, -8.2, 41.31], [0.05, -8.2, 40.4], [-5.05, -9.26, 40.01], [-2.93, -2.47, 40.01], [-3.26, -1.57, 38.68], [-6.51, -0.83, 38.68], [-4.89, -1.2, 38.68], [-2.4, -0.18, 38.68], [-0.18, -2.22, 38.68], [-2.93, -2.47, 37.36], [-5.05, -9.26, 37.36], [0.05, -8.2, 36.96], [-3.54, -8.2, 36.06], [-1.46, -9.26, 35.66], [-6.52, -2.47, 35.66], [-6.85, -1.57, 34.34], [-2.92, -0.83, 34.34], [-1.29, -1.2, 34.34], [-6.0, -0.18, 34.33], [-3.77, -2.22, 34.34], [-6.51, -2.43, 33.01], [-1.47, -9.28, 33.03], [-3.52, -8.19, 32.54], [0.1, -8.32, 31.79], [-4.86, -9.18, 31.0], [-3.08, -2.49, 31.14], [-3.24, -1.63, 29.74], [-6.44, -0.8, 29.67], [-4.83, -1.17, 29.48], [-2.45, -0.2, 30.04], [-0.05, -2.2, 29.96], [-2.54, -2.38, 28.5], [-7.08, -0.09, 28.26], [-0.26, -7.99, 28.62]], "relaxed_positions_A": [[-3.59, -4.15, 7.15], [-3.59, -6.23, 7.94], [-1.79, -5.19, 8.68], [-3.59, -6.22, 10.09], [-1.8, -5.19, 10.84], [-3.59, -4.15, 11.57], [-1.8, -5.19, 13.04], [-3.59, -4.15, 13.77], [-3.59, -6.22, 14.5], [-3.59, -4.15, 15.97], [-3.59, -6.22, 16.7], [-1.8, -5.19, 17.44], [-3.59, -6.22, 18.9], [-1.8, -5.19, 19.64], [-3.59, -4.15, 20.37], [-1.76, -5.21, 21.94], [-3.58, -4.13, 22.59], [-3.76, -6.25, 23.3], [-3.37, -4.33, 24.85], [-3.76, -6.42, 25.41], [-1.31, -4.89, 26.54], [-5.39, -1.04, 7.15], [-5.39, -3.12, 7.94], [-3.59, -2.08, 8.68], [-5.39, -3.11, 10.09], [-3.6, -2.08, 10.84], [-5.39, -1.04, 11.57], [-3.59, -2.07, 13.04], [-5.39, -1.04, 13.77], [-5.39, -3.11, 14.5], [-5.39, -1.04, 15.97], [-5.39, -3.11, 16.7], [-3.59, -2.07, 17.44], [-5.39, -3.11, 18.9], [-3.59, -2.07, 19.64], [-5.39, -1.04, 20.37], [-3.63, -2.06, 21.78], [-5.41, -1.04, 22.6], [-5.23, -3.12, 23.41], [-5.67, -0.99, 24.78], [-5.35, -3.14, 25.48], [-3.65, -2.01, 25.96], [0.0, -4.15, 7.15], [-0.0, -6.23, 7.94], [-5.39, -5.19, 8.68], [0.0, -6.22, 10.09], [-5.39, -5.19, 10.84], [0.0, -4.15, 11.57], [-5.39, -5.19, 13.04], [0.0, -4.15, 13.77], [0.0, -6.22, 14.5], [0.0, -4.15, 15.97], [0.0, -6.22, 16.7], [-5.39, -5.19, 17.44], [0.0, -6.22, 18.9], [-5.39, -5.19, 19.64], [0.0, -4.15, 20.37], [-5.4, -5.12, 21.8], [0.07, -4.18, 22.53], [0.14, -6.26, 23.36], [-0.04, -4.05, 24.58], [-0.02, -6.11, 25.45], [-5.41, -5.22, 26.03], [-1.79, -1.04, 7.15], [-1.8, -3.12, 7.94], [0.0, -2.08, 8.68], [-1.8, -3.11, 10.09], [-0.0, -2.08, 10.84], [-1.8, -1.04, 11.57], [0.0, -2.07, 13.04], [-1.8, -1.04, 13.77], [-1.8, -3.11, 14.5], [-1.8, -1.04, 15.97], [-1.8, -3.11, 16.7], [0.0, -2.07, 17.44], [-1.8, -3.11, 18.9], [0.0, -2.07, 19.64], [-1.8, -1.04, 20.37], [0.06, -2.19, 21.88], [-1.76, -1.02, 22.58], [-1.91, -2.99, 23.31], [-1.48, -0.98, 24.94], [-1.78, -3.08, 25.41], [0.16, -2.37, 26.57], [-1.79, -7.26, 7.15], [-3.59, -0.01, 7.94], [0.0, -8.3, 8.68], [-3.59, -0.0, 10.09], [-0.0, -8.3, 10.84], [-1.8, -7.26, 11.57], [0.0, -8.3, 13.04], [-1.8, -7.26, 13.77], [-1.8, -9.33, 14.5], [-1.8, -7.26, 15.97], [-3.59, 0.0, 16.7], [0.0, -8.3, 17.44], [-3.59, 0.0, 18.9], [0.0, -8.3, 19.64], [-1.8, -7.26, 20.37], [-0.13, -8.26, 21.83], [-1.79, -7.25, 22.57], [-3.54, -0.09, 23.47], [-1.83, -7.09, 24.71], [-3.58, 0.0, 25.5], [-0.18, -8.19, 26.45], [-5.39, -7.26, 7.15], [-0.0, -0.01, 7.94], [-3.59, -8.3, 8.68], [-7.18, -0.0, 10.09], [-3.6, -8.3, 10.84], [-5.39, -7.26, 11.57], [-3.59, -8.3, 13.04], [-5.39, -7.26, 13.77], [1.8, -9.33, 14.5], [-5.39, -7.26, 15.97], [0.0, 0.0, 16.7], [-3.59, -8.3, 17.44], [0.0, 0.0, 18.9], [-3.59, -8.3, 19.64], [-5.39, -7.26, 20.37], [-3.45, -8.31, 21.87], [-5.41, -7.34, 22.58], [1.77, -9.33, 22.88], [-5.37, -7.56, 24.88], [-7.05, -0.16, 26.15], [-3.4, -8.34, 26.35], [-0.84, -3.54, 48.84], [-6.2, -4.81, 48.8], [-1.77, -6.93, 48.8], [-2.37, -6.25, 47.46], [-5.6, -5.5, 47.46], [-3.98, -5.87, 47.48], [-1.58, -4.79, 47.29], [0.79, -6.95, 47.3], [-2.06, -7.16, 46.13], [-5.91, -4.59, 46.12], [-0.84, -3.54, 45.58], [-4.44, -3.54, 44.78], [-2.36, -4.59, 44.33], [-5.62, -7.15, 44.33], [-5.95, -6.24, 43.02], [-2.02, -5.5, 43.02], [-0.39, -5.87, 43.02], [-5.1, -4.86, 43.02], [-2.87, -6.89, 43.02], [-5.62, -7.14, 41.69], [-2.35, -4.6, 41.69], [-4.43, -3.54, 41.3], [-0.84, -3.54, 40.39], [-5.95, -4.6, 40.0], [-2.03, -7.14, 40.0], [-2.36, -6.24, 38.67], [-5.61, -5.5, 38.67], [-3.98, -5.87, 38.67], [-1.5, -4.86, 38.67], [0.72, -6.89, 38.67], [-2.03, -7.14, 37.35], [-5.94, -4.6, 37.35], [-0.84, -3.54, 36.95], [-4.44, -3.54, 36.05], [-2.35, -4.6, 35.65], [-5.62, -7.14, 35.65], [-5.95, -6.24, 34.33], [-2.02, -5.5, 34.33], [-0.39, -5.87, 34.33], [-5.1, -4.86, 34.33], [-2.87, -6.89, 34.33], [-5.61, -7.19, 33.03], [-2.34, -4.56, 33.02], [-4.44, -3.55, 32.57], [-0.88, -3.43, 31.73], [-6.05, -4.55, 31.37], [-1.93, -7.17, 31.35], [-2.4, -6.18, 30.12], [-5.62, -5.52, 30.13], [-4.0, -5.83, 30.4], [-1.55, -4.79, 30.14], [0.77, -6.95, 30.2], [-2.09, -6.9, 28.72], [-6.03, -4.9, 28.71], [-0.68, -3.7, 28.43], [0.06, -8.21, 48.84], [-7.09, -0.14, 48.8], [-2.67, -2.26, 48.8], [-3.26, -1.58, 47.46], [-6.5, -0.83, 47.46], [-4.88, -1.21, 47.48], [-2.48, -0.13, 47.29], [-0.1, -2.29, 47.3], [-2.96, -2.49, 46.13], [-5.01, -9.26, 46.12], [0.06, -8.21, 45.58], [-3.54, -8.21, 44.78], [-1.46, -9.26, 44.33], [-6.51, -2.49, 44.33], [-6.85, -1.58, 43.02], [-2.92, -0.84, 43.02], [-1.29, -1.2, 43.02], [-6.0, -0.19, 43.02], [-3.77, -2.22, 43.02], [-6.52, -2.48, 41.69], [-1.45, -9.27, 41.69], [-3.54, -8.21, 41.3], [0.06, -8.21, 40.39], [-5.05, -9.27, 40.0], [-2.93, -2.47, 40.0], [-3.26, -1.58, 38.67], [-6.51, -0.84, 38.67], [-4.88, -1.2, 38.67], [-2.4, -0.19, 38.67], [-0.18, -2.22, 38.67], [-2.93, -2.48, 37.35], [-5.05, -9.27, 37.35], [0.06, -8.21, 36.95], [-3.54, -8.21, 36.05], [-1.45, -9.27, 35.65], [-6.52, -2.47, 35.65], [-6.85, -1.58, 34.33], [-2.92, -0.84, 34.33], [-1.29, -1.2, 34.33], [-6.0, -0.19, 34.33], [-3.77, -2.22, 34.33], [-6.51, -2.43, 32.99], [-1.47, -9.29, 33.01], [-3.52, -8.2, 32.56], [0.1, -8.31, 31.81], [-4.85, -9.18, 30.99], [-3.08, -2.5, 31.13], [-3.24, -1.64, 29.74], [-6.43, -0.81, 29.68], [-4.83, -1.19, 29.46], [-2.45, -0.21, 30.02], [-0.04, -2.21, 29.95], [-2.55, -2.39, 28.48], [-7.07, -0.1, 28.26], [-0.25, -7.98, 28.63]], "largest_force_eV_per_A": 0.047}, "notes_on_the_results": {"warnings": ["In the slab of Y₂Si₂O₇, the elements' potentials have shifted from the bulk's by amounts that differ by 0.28 eV, and their mean places its edges."]}, "run_times": ["structure search with the learned potential PET-MAD and D3 (236 atoms): 984 s on 16 vCPUs (AMD EPYC).", "r²SCAN+rVV10 potentials and edges of a bulk crystal in our DFT code, 2 runs (3 to 11 atoms): 3 to 6 s each on 16 vCPUs (AMD EPYC).", "HSE06 band edges of a bulk crystal in our DFT code, 2 runs (3 to 11 atoms): 7 to 8 s each on 16 vCPUs (AMD EPYC, Intel Xeon).", "r²SCAN+rVV10 relaxation of a slab in our DFT code, 3 runs (110 to 236 atoms): 120 to 1,206 s each on 16 vCPUs (Intel Xeon).", "r²SCAN+rVV10 single point of a slab in our DFT code, 3 runs (110 to 236 atoms): 112 to 185 s each on 16 vCPUs (AMD EPYC, Intel Xeon)."]}